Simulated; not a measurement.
{"formula": "Ti3Co4In", "space_group": "R-3m", "property": "Bader charges", "method": {"name": "r²SCAN, with Bader's analysis of the density", "program": "our DFT code", "known_error": "In our tests on over 100 crystals, our DFT code's and VASP's mean charges of an element differed by 0.01 e in the median, and by about 0.3 e at most, in perchlorates, where our DFT code's match a calculation with all the electrons."}, "notes": ["A Bader charge is not an oxidation state: in a salt it's usually smaller, and in an alloy it also counts how the atoms share the space.", "Our own script averages the atoms' charges, and gives any maximum of the density on a bond between two like atoms of a non-metal or metalloid to those atoms.", "Electrons between the atoms, as in an electride, count as an atom's unless the density has a maximum there.", "The remaining notes are on the crystal's structure and ground state.", "r²SCAN can give a metal moments that are too large, or that the real one lacks, and can choose the wrong order."], "structure": {"cell": {"a": 4.244, "c": 20.952}, "sites": [["Ti", "3a", 0, 0, 0], ["Ti", "6c", 0, 0, 0.2486], ["Co", "6c", 0, 0, 0.1185], ["Co", "6c", 0, 0, 0.3702], ["In", "3b", 0, 0, 0.5]], "relaxed_in": "r²SCAN", "starting_structure": "a guess, made by putting other elements into another crystal's structure, and relaxing or resizing it with learned potentials"}, "values": {"mean_charges_e": {"Ti": 1.35, "Co": -1.01, "In": -0.03}, "mean_basin_volumes_Å3": {"Ti": 9.8, "Co": 15.7, "In": 16.9}}, "ground_state": {"method": "r²SCAN", "program": "our DFT code", "energy_above_hull_meV_per_atom": 0, "magnetic_order": "ferromagnetic"}, "run_times": {"this_property": ["Our DFT code, r²SCAN single point with Bader charges (8 atoms, 864 k-points, spin-polarised): 82 s on 4 vCPUs (AMD EPYC)."]}}